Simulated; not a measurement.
{"property": "nucleation of a metal on a surface: a small cluster, flat against heaped", "metal": "Nb", "atoms": 6, "substrate": "monolayer MoSe₂", "series": ["Nb clusters on monolayer MoSe₂, by the number of atoms", "Clusters of 6 atoms on monolayer MoSe₂, by the metal", "Clusters of 6 Nb atoms, by the substrate"], "slab": "It's one free-standing layer. Its cell has 48 atoms.", "method": "Plane-wave PAW DFT, with a dipole correction, a 2×2 k-mesh and 0.03 eV of Gaussian smearing, from which the energies are extrapolated to none. r²SCAN+rVV10 (cutoff 450 eV) chose the structures. PBEsol (420 eV) and rev-vdW-DF2 (420 eV) relaxed those again wherever they give a value, with no wider search. Each of these has its own lattice constant. HSE06+D3(BJ) (420 eV) gives single points on r²SCAN+rVV10's structures. In the DFT code each final energy had a search for lower electronic states with collinear spins, which doesn't try every magnetic order. There is no spin–orbit, zero-point or thermal term, and no vibrations were calculated. The free atom is in each method's lowest state, which needn't be the real atom's.", "search": "The learned potentials PET-MAD-S v1.6.0 and PET-OMat-S v1.0.0 (with D3) and a third one relaxed 490 random, grown and altered starts, and any that split or came within 4.3 Å of its periodic image was dropped. r²SCAN+rVV10 at 450 eV on a 1×1 k-mesh shifted off Γ began to relax 22 of their low structures, and went on with 8, of which 3 had the full settings. A potential also chose some of the relaxations' steps, but every structure here ends on DFT's own forces (at most 0.06 eV/Å, or 0.08 in the other relaxed methods).", "definitions": "A cluster is heaped if an atom sits on top of others, or stands over 1.2 Å above one and clearly further from the slab, so an upright one counts. Any other is called flat, and can be tilted, puckered or even three-dimensional. Either may be a saddle. One under which a bond of the slab has parted counts apart, as reacted. Reactions, alloying and defects weren't searched for. But for their difference, the energies are of the lower of flat and heaped, and a positive binding is a gain.", "known_errors": "This method missed our own marks against measurements. In r²SCAN+rVV10, dimers' binding on metals had a median error of 47% (0.09 eV; always guessing the measured median gives 34%), too strong in 6 of 14, with the right sign in 10 of 11 changes over 0.1 eV. Lone atoms' binding, nearly all on metals, had a median error of 26% (0.53 eV; always guessing the measured median gives 15%), too strong in 21 of 26, with the right sign in 48 of 62 changes over 0.1 eV. Whether the flat cluster of six is the lower gave the observed wetting in 50 of 59 pairs, and wrongly said 'wets' in 9 and 'does not wet' in 0, while guessing that metals alone are wetted gets 50. No nitride, silica or passivated face was among these. A search of twice the effort from another seed, on 25 random pairs of this sort, ended over 0.1 eV lower for 8 of 129 structures and as much higher for 1 (by at most 1.2 eV, or 11% of that one's binding against free atoms). It found 6 forms that the first hadn't, and missed 3. With a denser mesh (and a metal one layer thicker) or a wider sheet, the binding per atom of 12 clusters of four against free atoms moved by at most 0.09 eV (2%). Heaped less flat moved by at most 0.11 eV (10% of its mean size), but for one case whose new search missed the lowest heap, by 2.0 eV.", "doubts": ["Some of these results are doubtful; see the notes after them."], "energies_eV": {"heaped less flat, for the whole cluster (positive if flat is lower)": {"r²SCAN+rVV10": -2.57, "PBEsol": -2.62, "rev-vdW-DF2": -2.36, "HSE06+D3(BJ)": -2.41}, "binding per atom, against lone adatoms": {"r²SCAN+rVV10": 2.25, "HSE06+D3(BJ)": 2.05}, "binding of the last atom, against a lone adatom": {"r²SCAN+rVV10": 3.17}, "energy per atom over the bulk metal": {"r²SCAN+rVV10": 2.34, "PBEsol": 2.32, "rev-vdW-DF2": 2.27}, "binding per atom, against free atoms": {"r²SCAN+rVV10": 4.42, "PBEsol": 5.38, "rev-vdW-DF2": 5.08, "HSE06+D3(BJ)": 4.49}, "binding against two clusters, of 4 and 2 atoms": {"r²SCAN+rVV10": 4.83, "PBEsol": 4.78, "rev-vdW-DF2": 4.73, "HSE06+D3(BJ)": 4.4}, "binding against two clusters, of 3 and 3 atoms": {"r²SCAN+rVV10": 4.3, "PBEsol": 4.16, "rev-vdW-DF2": 4.33}}, "agreement_on_the_sign": {"heaped less flat, for the whole cluster (positive if flat is lower)": "all 4 methods agree", "binding per atom, against lone adatoms": "all 4 methods agree"}, "structures_in_r²SCAN+rVV10": {"surface_cell_ang": [[13.22, 0.0], [6.61, 11.44]], "flat": {"shape": "planar", "raised_atoms": 0, "distances_between_neighbours_ang": [2.22, 2.29, 2.34, 2.48, 2.48, 2.61, 2.79, 2.84, 2.88], "each_atom's_nearest_in_the_slab_ang": ["Se 2.69", "Se 2.58", "Se 2.64, Se 2.79", "Se 2.57", "Se 2.66", "Se 2.78"], "heights_over_the_clean_slab's_highest_atom_but_H_ang": [2.52, 2.25, 2.05, 2.5, 2.57, 2.59], "largest_move_of_a_slab_atom_but_H_ang": 0.13, "bader_charge_e": 1.67, "atoms'_Hirshfeld_moments_muB": [0.3, 0.0, 0.4, 0.0, 0.0, -0.6], "moment_of_the_cell_muB": 0.0, "highest_filled_and_lowest_empty_level_on_the_mesh_from_the_vacuum_eV": [-3.9, -3.66], "binding_within_the_cluster_lifted_off_and_frozen_eV": 18.75, "binding_of_that_frozen_cluster_to_the_slab_eV": 5.19, "distance_to_its_periodic_image_ang": 7.2, "atoms_from_its_middle_ang": ["Nb -2.26 -0.24 0.11", "Nb 0.32 -1.39 -0.17", "Nb -0.38 1.31 -0.36", "Nb 1.77 2.47 0.09", "Nb -1.73 -2.47 0.16", "Nb 2.27 0.31 0.18"], "nearest_slab_atoms_ang": ["Se 1.67 2.73 -2.47", "Se -0.03 -0.26 -2.45", "Se -1.72 -2.97 -2.45", "Se -3.29 -0.16 -2.38", "Se 3.26 -0.09 -2.39", "Se -1.71 2.73 -2.36", "Se 1.60 -2.97 -2.40"]}, "heaped": {"shape": "three-dimensional", "raised_atoms": 3, "distances_between_neighbours_ang": [2.57, 2.57, 2.57, 2.61, 2.61, 2.61, 2.61, 2.61, 2.61, 3.0, 3.0, 3.0], "each_atom's_nearest_in_the_slab_ang": ["Se 2.54, Se 2.54, Se 2.73", "Se 3.79", "Se 3.79", "Se 2.54, Se 2.54, Se 2.73", "Se 2.54, Se 2.54, Se 2.73", "Se 3.79"], "heights_over_the_clean_slab's_highest_atom_but_H_ang": [1.76, 3.81, 3.81, 1.76, 1.76, 3.81], "largest_move_of_a_slab_atom_but_H_ang": 0.11, "bader_charge_e": 1.89, "atoms'_Hirshfeld_moments_muB": [0.4, 0.2, 0.2, 0.4, 0.4, 0.2], "moment_of_the_cell_muB": 2.0, "highest_filled_and_lowest_empty_level_on_the_mesh_from_the_vacuum_eV": [-3.74, -3.22], "binding_within_the_cluster_lifted_off_and_frozen_eV": 20.01, "binding_of_that_frozen_cluster_to_the_slab_eV": 6.5, "distance_to_its_periodic_image_ang": 10.2, "atoms_from_its_middle_ang": ["Nb 0.00 -1.73 -1.02", "Nb -1.29 -0.74 1.02", "Nb 0.00 1.48 1.03", "Nb 1.50 0.87 -1.02", "Nb -1.50 0.87 -1.02", "Nb 1.29 -0.74 1.02"], "nearest_slab_atoms_ang": ["Se 1.74 -1.00 -2.73", "Se 0.00 2.01 -2.73", "Se -1.74 -1.00 -2.73", "Se 0.00 -3.85 -2.75", "Se -3.33 1.92 -2.76", "Se 3.33 1.92 -2.76"]}}, "states_in_HSE06+D3(BJ)": {"flat": {"moment_of_the_cell_muB": 0.0, "highest_filled_and_lowest_empty_level_on_the_mesh_from_the_vacuum_eV": [-3.87, -3.42]}, "heaped": {"moment_of_the_cell_muB": 2.0, "highest_filled_and_lowest_empty_level_on_the_mesh_from_the_vacuum_eV": [-3.82, -3.01]}, "clean slab": {"band_edges_from_the_vacuum_on_a_3x3_mesh_through_Gamma_eV": [-5.72, -3.81]}, "D3's_part_of_heaped_less_flat_which_can_jump_with_coordination_eV": 0.35}, "lone_adatom": {"binding_against_the_free_atom_eV": {"r²SCAN+rVV10": 2.17, "HSE06+D3(BJ)": 2.44}, "in_r²SCAN+rVV10": {"each_atom's_nearest_in_the_slab_ang": ["Se 2.50, Se 2.50, Se 2.50"], "heights_over_the_clean_slab's_highest_atom_but_H_ang": [1.51], "largest_move_of_a_slab_atom_but_H_ang": 0.18, "bader_charge_e": 0.91, "atoms'_Hirshfeld_moments_muB": [2.8], "moment_of_the_cell_muB": 5.0, "highest_filled_and_lowest_empty_level_on_the_mesh_from_the_vacuum_eV": [-4.03, -3.33]}}, "free_atom's_unpaired_electrons": {"r²SCAN+rVV10": 5.0, "PBEsol": 5.0, "rev-vdW-DF2": 5.0, "HSE06+D3(BJ)": 5.0}, "bulk_metal_cohesive_energy_eV": {"r²SCAN+rVV10": 6.76, "PBEsol": 7.7, "rev-vdW-DF2": 7.34}, "clean_slab_in_r²SCAN+rVV10": {"band_edges_from_the_vacuum_on_a_3x3_mesh_through_Gamma_eV": [-5.58, -4.01]}, "other_runs": "Those of the lone adatom, the clean slab and the other references are in this pair's record of two atoms, and each smaller cluster's in its own.", "notes_on_the_results": {"doubts": ["With 2 Nb a reacted structure lies lower in r²SCAN+rVV10, so the intact ones that the energies use are only metastable.", "The program questioned the state or energy of the heaped cluster of 5 in PBEsol (unconfirmed_state), the free atom in PBEsol (fractionally_occupied_shell) and the free atom in rev-vdW-DF2 (fractionally_occupied_shell)."]}, "run_times": ["relaxations with a learned potential, and not DFT, 5 runs (54 atoms): 2 to 27 s each on one shared H100.", "search for a cluster's structures on the learned potential PET-MAD-S v1.6.0 (54 atoms): 246 s on 8 vCPUs (Intel Xeon).", "search for a cluster's structures on the learned potential PET-OMat-S v1.0.0 (54 atoms): 176 s on 8 vCPUs (Intel Xeon).", "r²SCAN+rVV10 points of a first look at a cluster, in the DFT code, 11 runs (54 atoms): 14 to 23 s each on one H100.", "r²SCAN+rVV10 points of a first look at a cluster (first steps chosen on PET-OMat-S v1.0.0, corrected to them), in the DFT code, 6 runs (54 atoms): 21 to 30 s each on one H100.", "r²SCAN+rVV10 points of a first look at a cluster (first steps chosen on PET-MAD-S v1.6.0, corrected to them), in the DFT code, 5 runs (54 atoms): 22 to 39 s each on one H100.", "r²SCAN+rVV10 points that relax a cluster (first steps chosen on PET-MAD-S v1.6.0, corrected to them), in the DFT code, 3 runs (54 atoms): 22 to 39 s each on one H100.", "r²SCAN+rVV10 points that relax a cluster, in the DFT code, 2 runs (54 atoms): 21 to 35 s each on one H100.", "r²SCAN+rVV10 points that relax a cluster (first steps chosen on PET-OMat-S v1.0.0, corrected to them), in the DFT code, 3 runs (54 atoms): 17 to 25 s each on one H100.", "r²SCAN+rVV10 points that relax a cluster, with the search for lower states, in the DFT code (54 atoms): 55 s on one H100.", "r²SCAN+rVV10 points that relax a cluster, with the search for lower states (first steps chosen on PET-MAD-S v1.6.0, corrected to them), in the DFT code, 2 runs (54 atoms): 37 to 52 s each on one H100.", "PBEsol points that relax a cluster, with the search for lower states (first steps chosen on PET-MAD-S v1.6.0, corrected to them), in the DFT code, 2 runs (54 atoms): 27 to 37 s each on one H100.", "rev-vdW-DF2 points that relax a cluster, with the search for lower states (first steps chosen on PET-MAD-S v1.6.0, corrected to them), in the DFT code, 2 runs (54 atoms): 37 to 42 s each on one H100.", "HSE06+D3(BJ) single point of a cluster on its slab, with the search for lower states, in the DFT code, 2 runs (54 atoms): 75 to 131 s each on one H100.", "r²SCAN+rVV10 single points of a cluster lifted off its slab, with the search for lower states, in the DFT code, 2 runs (6 atoms): 17 to 21 s each on one H100."]}